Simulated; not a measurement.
{"formula": "GaAlP2", "space_group": "R3m", "property": "core-level binding energy in X-ray photoemission", "of": {"line": "Ga 2p3/2"}, "method": {"name": "HSE06 without the valence electrons' spin–orbit coupling, with a core electron taken out of one atom in a supercell of 64 atoms, and the valence electrons relaxed (ΔSCF)", "program": "dft", "known_error": "In our tests without moments, this calculation in HSE06 put 15 measured lines of elements past Ti too low by 0.4 to 2.8 eV, so only differences between one element's crystals should be set against measurements."}, "notes": ["The hole leaves the supercell charged. The DFT code adds 0.22 eV for its periodic images, with the electrons' permittivity of 8.3 to 8.4 that it gives in r²SCAN.", "Counted from the valence band's top, an energy tells as much of that top as of the atom's charge, and a spectrum that is counted from the Fermi level would lie higher.", "The energies are the calculation's own, with no measured line to set their scale. In the supercell, the DFT code's search for a lower state of the electrons was off. Satellites, vibrations and surfaces are left out.", "The remaining notes are on the crystal's structure and ground state.", "The gap in r²SCAN is typically 20 to 30% too narrow, by our tests."], "structure": {"cell": {"a": 3.866, "c": 18.936}, "sites": [["Ga", "3a", 0, 0, 0], ["Al", "3a", 0, 0, 0.4997], ["P", "3a", 0, 0, 0.125], ["P", "3a", 0, 0, 0.6249]], "relaxed_in": "r²SCAN", "starting_structure": "a guess, made by putting other elements into another crystal's structure, and relaxing or resizing it with learned potentials"}, "values": {"binding_energy_from_the_valence_band_top_eV": 1113.27, "counted_from": "the valence band's top"}, "ground_state": {"method": "r²SCAN", "program": "dft", "energy_above_hull_meV_per_atom": 3, "magnetic_order": "none"}, "notes_on_the_results": {"notes": ["The same calculation in plain r²SCAN gives 1118.96 eV. Part of that difference is the core's own, and alike in all of the element's crystals."]}, "run_times": {"this_property": ["HSE06 single point (4 atoms, 128 k-points): 9 s on 16 vCPUs (AMD EPYC).", "r²SCAN DFPT permittivity and Born charges with their ground state (4 atoms, 256 k-points, further k-points of its own for the field's response): 28 s on 4 vCPUs (AMD EPYC).", "pydefect, image-charge correction: 2 s on 4 vCPUs (AMD EPYC).", "HSE06 ΔSCF core-level binding energy from a ground state and a spin-polarised core-hole run (64 atoms, 2×2×2 k-mesh): 18 min on 32 vCPUs (AMD EPYC).", "r²SCAN single point (4 atoms, 128 k-points): 5 s on 4 vCPUs (AMD EPYC).", "r²SCAN ΔSCF core-level binding energy from a ground state and a spin-polarised core-hole run (64 atoms, 2×2×2 k-mesh): 54 s on 16 vCPUs (AMD EPYC).", "Together these used 10 vCPU-hours."]}}